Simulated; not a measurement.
{"formula": "Cs2HfAt6", "space_group": "Fm-3m", "property": "band gap", "method": {"name": "HSE06, without phonons or spin–orbit coupling, but for the values that name the coupling", "program": "dft", "known_error": "We have no test against measurement on compounds of Po or At, and in our tests on 56 of Tl, Pb or Bi, HSE06 without spin–orbit coupling missed the measured gap by 0.5 eV on average, and was usually too wide."}, "notes": ["The change that spin–orbit coupling makes to the gap is from HSE06 made self-consistent with it.", "In our tests on 16 gaps under 4 eV, HSE06 with the coupling was 0.2 eV narrower than measured on average, and it can be 1 eV narrower in an ionic crystal.", "The remaining notes are on the crystal's structure and ground state.", "Nearly all the compounds of At from which the hull is built are copies of like elements' compounds, so a missing competing phase is likelier than usual.", "Spin–orbit coupling, left out unless a result names it, is strong in At. In our r²SCAN tests it raised four astatides' formation energies by 0.2 eV per At atom, lowered KAtF₄'s by as much, and narrowed the astatides' gaps by up to 0.9 eV."], "values": {"band_gap_eV": 2.55, "gap_type": "indirect, but nearly direct", "valence_top_at": "Γ", "conduction_bottom_at": "X", "least_direct_gap_eV": 2.57, "least_direct_gap_at": "Γ", "band_gap_with_spin_orbit_eV": 1.84, "gap_type_with_spin_orbit": "direct, or nearly so", "least_direct_gap_with_spin_orbit_eV": 1.84}, "structure": {"cell": {"a": 11.868}, "sites": [["Cs", "8c", 0.25, 0.25, 0.25], ["Hf", "4a", 0, 0, 0], ["At", "24e", 0.2479, 0, 0]], "relaxed_in": "r²SCAN+rVV10", "starting_structure": "a guess, made by putting other elements into another crystal's structure, with its cell estimated from like compounds, by learned potentials and a fit to DFT's volumes"}, "ground_state": {"method": "r²SCAN+rVV10", "program": "dft", "energy_above_hull_meV_per_atom": 0, "band_gap_eV": 2.0, "band_gap_with_spin_orbit_eV": 1.39, "magnetic_order": "none"}, "run_times": {"this_property": ["HSE06 single point with band energies (9 atoms, 3×3×3 k-mesh, bands at 3 k-points): 38 s on 16 vCPUs (Intel Xeon).", "HSE06 single point (9 atoms, 2×2×2 k-mesh): 11 s on 16 vCPUs (Intel Xeon).", "HSE06+SOC single point (9 atoms, 2×2×2 k-mesh): 2.6 min on 16 vCPUs (Intel Xeon).", "Together these used 54 vCPU-minutes."]}}